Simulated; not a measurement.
{"formula": "P2O3", "space_group": "P2_1/c", "property": "orbital make-up of the electronic states", "method": {"name": "r²SCAN+rVV10, with Löwdin's projections of the states", "program": "our DFT code", "known_error": "In our tests on 61 crystals, our DFT code and VASP agreed within 0.05 eV on a centre and 1 point on a share nine times in ten, but another choice of orbitals often changes a share by 10 to 60% of itself, and typically moves a centre by 0.1 eV, or by 0.3 for an early metal's d and 0.7 for a metal's p."}, "notes": ["Our DFT code projects the states on free atoms' orbitals, made orthogonal by Löwdin's method, and our own script averages over energy, so counts and shares are approximate.", "A shell's centre is the mean energy of the middle 80% of its filled states, over all its element's atoms, and its marks are the means around their 10% and 90% points. Its count includes its share of the bonds, so a formally empty shell has one too.", "What a shell has below the lowest energy that is counted, as in the 2s bands of N, O and F, is left out, so its count can be short.", "Energies are from the valence-band top, and states are counted down to −12 eV. A shell may have gaps between its marks, so its centre is a mean and needn't be a level. Weight in a distant band can pull a mark far out, and the centre too.", "The shares of the highest filled and the lowest empty state are means over any states that are degenerate with them. Those within 0.3 eV can differ, since a flatter band nearby can outweigh that state.", "The rest of the states lies in shells that aren't named, such as most elements' outer s, or in no orbital, as between the atoms.", "The remaining notes are on the crystal's structure and ground state.", "The gap in r²SCAN+rVV10 is typically 20 to 30% too narrow, by our tests."], "values": {"filled_shells": {"P 3p": {"electrons_per_atom": 1.8, "centre_eV": -4.59, "lower_mark_eV": -9.3, "upper_mark_eV": -0.7}, "O 2p": {"electrons_per_atom": 4.6, "centre_eV": -5.17, "lower_mark_eV": -9.3, "upper_mark_eV": -2.3}}, "shares_within_0.3_eV_of_the_valence_band_top_percent": {"P 3p": 38, "O 2p": 34, "the rest": 28}, "shares_within_0.3_eV_of_the_conduction_band_bottom_percent": {"P 3p": 66, "O 2p": 10, "the rest": 25}, "shares_of_the_highest_filled_state_percent": {"O 2p": 36, "P 3p": 36, "the rest": 27}, "shares_of_the_lowest_empty_state_percent": {"P 3p": 66, "O 2p": 10, "the rest": 24}}, "structure": {"cell": {"a": 7.498, "b": 4.388, "c": 9.955, "beta": 116.11}, "sites": [["P", "4e", 0.017, 0.2131, 0.8609], ["P", "4e", 0.3947, 0.5438, 0.2886], ["O", "4e", 0.0904, 0.0028, 0.2922], ["O", "4e", 0.1889, 0.6554, 0.1433], ["O", "4e", 0.4723, 0.1511, 0.6823]], "relaxed_in": "r²SCAN+rVV10", "starting_structure": "a guess, made by putting other elements into another crystal's structure, and relaxing or resizing it with learned potentials"}, "ground_state": {"method": "r²SCAN+rVV10", "program": "our DFT code", "energy_above_hull_meV_per_atom": 167, "magnetic_order": "none"}, "notes_on_the_results": {"notes": ["The remaining notes are on the crystal's structure and ground state.", "The crystal's relaxation began in space group P2_1/c with 40 atoms in the primitive cell, and ended within 0.03 Å of a smaller cell in that group."]}, "run_times": {"this_property": ["Our DFT code, r²SCAN+rVV10 single point with density of states (20 atoms, 72 k-points, 728-point k-mesh for the density of states): 58 s on 16 vCPUs (Intel Xeon)."]}}